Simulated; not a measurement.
{"subject": "Segregation of B to the (20-21)[1-210] symmetric tilt boundary of Ru (hcp)", "series": ["Guests at the (20-21)[1-210] symmetric tilt boundary of Ru (hcp), in which the guest changes", "B at the grain boundaries of Ru (hcp), in which the boundary changes", "B at the (20-21)[1-210] symmetric tilt boundary of hcp metals, in which the host changes"], "method": "Plane-wave PAW r²SCAN, at a cutoff of 450 eV, with no spin–orbit coupling, zero-point energy or entropy. The periodic cell has 132 sites and one guest for every 0.72 nm² of the boundary, 8.1 Å from its images. Its size is fixed, and its second boundary, whose atoms are held, is 12.5 Å away. The learned potential PET-MAD proposed forms at the boundary from 63 starts. r²SCAN relaxed 6 of those forms, mostly the likeliest to be lowest. The perfect crystal, in a cell of 96 sites, was searched likewise. The starts had the guest both on sites and in holes, and an atom that it replaces goes to the perfect crystal. A guest beside a vacancy wasn't tried, and a large one may lie lower there. Relaxations ran to 0.015 eV/Å, looser than the program's default, on 5 k-points with a Gaussian smearing of 0.25 eV. Each energy is a single point on 33 k-points, at a smearing of 0.15 eV, with a search for lower electronic states, extrapolated to no smearing. In those the program solves a few k-points and interpolates to the rest, which isn't its default, and the search's trials take a coarser mesh. The other cells' meshes are about as dense. The other methods are such single points on r²SCAN's lowest structures, scaled to their own volume of Ru: PBEsol (360 eV, lengths × 0.9954) and RPBE (360 eV, lengths × 1.0116). Neighbours are an element's atoms up to 1.25 times as far as its nearest. A segregation energy is a form's energy less that of the guest's lowest form in the perfect crystal, so a negative one means that the boundary binds it. Whether the guest would dissolve or precipitate isn't tested.", "known_errors": "In our tests on 14 cases in metals, twice the area moved the lowest segregation energy by 0.04 eV on average (6% of the mean size, and at most 0.20 eV), and the change in the work of separation by 0.05 eV on average (5% of the mean size, and at most 0.39 eV). Harder searches on other potentials found a form over 0.05 eV lower, in the bulk or at the boundary, in none of 40 random cases, and on the faces in 1 of 40.", "lab_check": "This sort missed its lab check, of segregation energies in metals. Differences between guests' enthalpies in one metal were off by 0.43 eV, or 139% of their measured size. The median of three of our higher-energy boundaries stood for a polycrystal. Ours is the lowest site's energy at 0 K, while a measurement is made hot, and averages over many sites.", "clean_boundary": {"method": "r²SCAN", "crystal": "hcp", "disorientation_deg": 30.73, "energy_J_m2": 1.03, "excess_volume_A": 0.12, "work_of_separation_J_m2": 5.5, "roomiest_hole_radius_A": 2.03, "roomiest_hole_radius_in_the_bulk_A": 1.89, "repeat_in_coincidence_cells": 1, "found_by": "A search of 1,447 trials on interatomic potentials, ranked by the learned PET-MAD, varied the grains' slide, the boundary's number of atoms and its repeat, at the crystal's composition. r²SCAN relaxed the lowest candidates, and this is the lowest of those that ended soundly, or the simplest that ties with it."}, "in_the_perfect_crystal": [{"form": "interstitial", "r²SCAN": {"nearest_site_of_the_clean_cell_A": 1.89, "guest_to_neighbours_A": {"Ru": [2.02, 2.02, 2.02, 2.02, 2.02, 2.02]}, "guest_Voronoi_volume_A3": 8.2, "largest_move_of_the_host_A": 0.13, "guest_Bader_charge_e": -0.12}}, {"form": "in place of Ru", "r²SCAN": {"site_without_the_guest": {"neighbours": "12 Ru at a mean 2.67 Å", "Voronoi_volume_A3": 13.5}, "guest_off_that_site_A": 0.63, "guest_to_neighbours_A": {"Ru": [2.19, 2.19, 2.45, 2.46, 2.48, 2.48]}, "guest_Voronoi_volume_A3": 12.8, "largest_move_of_the_host_A": 0.06, "guest_Bader_charge_e": -0.16, "above_the_lowest_eV": 1.07}}], "at_the_boundary": [{"form": "interstitial, on the plane", "such_places_per_nm2": 4.18, "r²SCAN": {"nearest_site_of_the_clean_cell_A": 1.98, "guest_to_neighbours_A": {"Ru": [2.07, 2.07, 2.07, 2.07, 2.12, 2.12, 2.46]}, "guest_Voronoi_volume_A3": 9.0, "largest_move_of_the_host_A": 0.09, "guest_Bader_charge_e": -0.11, "segregation_energy_eV": -1.56}}, {"form": "interstitial, on the plane", "such_places_per_nm2": 4.18, "r²SCAN": {"nearest_site_of_the_clean_cell_A": 2.01, "guest_to_neighbours_A": {"Ru": [2.06, 2.07, 2.12, 2.12, 2.12, 2.12, 2.56, 2.56]}, "guest_Voronoi_volume_A3": 8.9, "largest_move_of_the_host_A": 0.08, "guest_Bader_charge_e": -0.14, "segregation_energy_eV": -1.55}}, {"form": "interstitial, on the plane", "such_places_per_nm2": 4.18, "r²SCAN": {"nearest_site_of_the_clean_cell_A": 1.95, "guest_to_neighbours_A": {"Ru": [2.05, 2.05, 2.06, 2.06, 2.06, 2.07]}, "guest_Voronoi_volume_A3": 9.5, "largest_move_of_the_host_A": 0.11, "guest_Bader_charge_e": -0.05, "segregation_energy_eV": -1.07}}, {"form": "in place of Ru, 1.2 Å from the plane", "such_places_per_nm2": 8.37, "r²SCAN": {"site_without_the_guest": {"neighbours": "10 Ru at a mean 2.62 Å", "Voronoi_volume_A3": 13.9}, "guest_off_that_site_A": 0.5, "guest_to_neighbours_A": {"Ru": [2.08, 2.25, 2.25, 2.34, 2.34]}, "guest_Voronoi_volume_A3": 11.2, "largest_move_of_the_host_A": 0.81, "guest_Bader_charge_e": -0.1, "segregation_energy_eV": -0.64}}, {"form": "interstitial, 1.1 Å from the plane", "such_places_per_nm2": 8.37, "r²SCAN": {"nearest_site_of_the_clean_cell_A": 1.83, "guest_to_neighbours_A": {"Ru": [2.01, 2.01, 2.01, 2.03, 2.09, 2.1]}, "guest_Voronoi_volume_A3": 8.6, "largest_move_of_the_host_A": 0.18, "guest_Bader_charge_e": -0.11, "segregation_energy_eV": -0.47}}, {"form": "interstitial, 3.4 Å from the plane", "such_places_per_nm2": 8.37, "r²SCAN": {"nearest_site_of_the_clean_cell_A": 1.86, "guest_to_neighbours_A": {"Ru": [2.01, 2.02, 2.03, 2.03, 2.03, 2.03]}, "guest_Voronoi_volume_A3": 8.3, "largest_move_of_the_host_A": 0.16, "guest_Bader_charge_e": -0.12, "segregation_energy_eV": -0.11}}], "lowest_form": {"segregation_energy_eV": {"r²SCAN": -1.56, "PBEsol": -1.63, "RPBE": -1.45}, "agreement": "The methods agree on the sign. In r²SCAN, PBEsol and RPBE the boundary binds the guest. They span 0.18 eV, or 11% of the largest."}, "cohesion": {"method": "The cell is parted at the weakest cut that was found for the clean boundary (others may be as weak) by 13 Å of vacuum, with a dipole correction, and relaxed. The change in the work of separation is the guest's energy on the faces less that in its lowest form at the boundary (Rice and Wang's measure), so a positive one strengthens it and a negative one embrittles it. This is ideal brittle parting, with no plasticity, and it matters only as far as the guest gathers there. r²SCAN relaxed 2 of the potential's forms on the faces.", "lab_check": "This sort passed its lab check, of the sign of a guest's effect on cohesion in metals. Most of those measurements are loose, and the size of the change is unchecked.", "doubts": ["Some of these results are doubtful; see the notes after them."], "with_the_guest_in_its_lowest_form_on_or_just_under_either_face": {"form": "added, in the outermost plane of a face", "r²SCAN": {"guest_to_neighbours_A": {"Ru": [2.06, 2.07, 2.09, 2.09, 2.51]}, "largest_move_of_the_host_A": 0.09, "guest_Bader_charge_e": -0.15, "change_in_work_function_eV": 0.09, "segregation_energy_eV": -2.15}, "change_in_work_of_separation_eV_per_guest": {"r²SCAN": -0.59, "PBEsol": -0.52, "RPBE": -0.44}, "at_this_coverage": {"r²SCAN": {"J_m2": -0.13, "percent_of_the_clean_work": -2.4}}, "agreement": "The methods agree on the sign. In r²SCAN, PBEsol and RPBE it lowers the work of separation of the boundary. They span 0.15 eV, or 25% of the largest."}, "with_the_guest_left_where_that_cut_finds_it": {"form": "added, 0.2 Å beyond the outermost plane of a face", "r²SCAN": {"guest_to_neighbours_A": {"Ru": [2.06, 2.06, 2.15, 2.18]}, "largest_move_of_the_host_A": 0.11, "guest_Bader_charge_e": -0.11, "change_in_work_function_eV": 0.07, "segregation_energy_eV": -1.33}, "change_in_work_of_separation_eV_per_guest": {"r²SCAN": 0.23, "PBEsol": 0.29, "RPBE": 0.34}, "at_this_coverage": {"r²SCAN": {"J_m2": 0.05, "percent_of_the_clean_work": 0.9}}, "agreement": "The methods agree on the sign. In r²SCAN, PBEsol and RPBE it raises the work of this parting, which isn't the easiest. They span 0.11 eV, or 32% of the largest."}, "notes_on_the_results": {"doubts": ["In r²SCAN, on the faces, the cell without the guest is magnetic, which may be an artefact."]}}, "structure": {"about": "The lowest form at the boundary, relaxed in r²SCAN, in Å, from the guest outwards. The boundary is normal to z.", "cell": [[8.112, 0.0, 0.0], [-4.056, 8.84, 0.0], [0.0, 0.0, 25.071]], "atoms": "B 0.00 0.00 0.00; Ru 1.41 -0.62 -1.38; Ru -1.41 -0.62 1.38; Ru 1.41 -0.62 1.38; Ru -1.42 -0.62 -1.38; Ru 0.00 1.70 -1.25; Ru 0.00 1.70 1.25; Ru 0.00 -2.46 0.00; Ru -2.71 1.66 1.18; Ru -2.71 1.66 -1.18; Ru 2.71 1.66 -1.18; Ru 2.72 1.66 1.18; Ru -2.72 -2.49 0.00; Ru 2.73 -2.49 0.00; Ru 0.00 -1.23 3.54; Ru 0.00 -1.23 -3.54; Ru -1.36 1.05 3.40; Ru -1.36 1.05 -3.40; Ru 1.36 1.05 -3.40; Ru 1.37 1.05 3.40; Ru -1.35 -3.08 2.22; Ru -1.35 -3.08 -2.22; Ru 1.36 -3.08 2.22; Ru 1.36 -3.08 -2.22; Ru 0.00 4.06 0.00; Ru 4.05 -0.59 -1.34; Ru 4.06 -0.59 1.34; Ru -1.37 3.53 -2.40; Ru -1.37 3.53 2.40; Ru 1.37 3.53 -2.40; Ru 1.37 3.53 2.40; Ru -2.72 -1.24 3.57; Ru -2.72 -1.24 -3.57; Ru 2.72 -1.24 -3.57; Ru 2.72 -1.24 3.57; Ru -2.70 4.12 0.00; Ru -4.05 1.05 3.41; Ru -4.05 1.05 -3.40; Ru 0.00 2.90 -4.68; Ru 0.00 2.90 4.68; Ru 4.06 -3.08 -2.22; Ru 4.06 -3.08 2.22; Ru 0.00 0.41 -5.63; Ru 0.00 0.41 5.63; Ru 0.00 -3.69 -4.49; Ru 0.00 -3.68 4.50; Ru -4.05 3.52 2.37; Ru -4.06 3.52 -2.37; Ru -2.71 2.90 4.68; Ru -2.71 2.90 -4.68; Ru 2.71 2.90 -4.68; Ru 2.71 2.90 4.68; Ru -1.35 -1.84 5.82; Ru 1.35 -1.84 -5.82; Ru 1.35 -1.84 5.82; Ru -1.35 -1.84 -5.82; Ru -2.70 0.42 -5.64; Ru -2.70 0.42 5.64; Ru 2.71 0.42 -5.64; Ru 2.71 0.42 5.64; Ru 2.71 -3.69 4.51; Ru 2.71 -3.69 -4.51; Ru -5.41 4.12 0.00; Ru 4.06 -1.85 -5.83; Ru 4.06 -1.85 5.83; Ru -1.35 2.28 6.93; Ru 1.35 2.28 6.93; Ru -1.35 2.28 -6.93; Ru 1.35 2.28 -6.93; Ru 5.41 -3.69 -4.51; Ru 5.41 -3.69 4.51; Ru -1.35 -0.21 7.89; Ru -1.35 -0.21 -7.89; Ru 1.35 -0.21 -7.89; Ru 1.36 -0.21 7.89; Ru -1.35 -4.30 6.74; Ru -1.35 -4.30 -6.74; Ru 1.36 -4.30 -6.74; Ru 1.36 -4.30 6.74; Ru -4.06 2.28 6.93; Ru -4.06 2.28 -6.93; Ru 0.00 -2.46 8.07; Ru 0.00 -2.46 -8.07; Ru -2.70 -2.46 8.07; Ru -2.70 -2.46 -8.07; Ru 2.71 -2.46 8.07; Ru 2.70 -2.46 -8.07; Ru 4.06 -0.21 -7.89; Ru 4.06 -0.21 7.89; Ru 4.06 -4.31 -6.75; Ru 4.06 -4.30 6.75; Ru 0.00 1.64 9.15; Ru 0.00 1.64 -9.15; Ru -2.70 1.64 9.15; Ru -2.70 1.64 -9.16; Ru 2.71 1.64 9.15; Ru 2.71 1.64 -9.16; Ru -1.35 3.92 -9.02; Ru -1.35 3.92 9.02; Ru 1.36 3.92 -9.02; Ru 1.36 3.92 9.02; Ru 0.00 -0.83 10.18; Ru 0.00 -0.83 -10.18; Ru -2.70 -0.83 -10.18; Ru -2.70 -0.83 10.18; Ru 2.71 -0.83 10.18; Ru 2.71 -0.83 -10.18; Ru -4.05 3.92 -9.03; Ru -4.05 3.92 9.03; Ru -1.35 -3.07 -10.34; Ru -1.35 -3.07 10.34; Ru 1.35 -3.07 10.34; Ru 1.35 -3.07 -10.34; Ru -1.35 1.04 11.36; Ru -1.35 1.04 -11.36; Ru 1.36 1.04 11.36; Ru 1.36 1.04 -11.36; Ru 4.06 -3.07 -10.33; Ru 4.06 -3.07 10.33; Ru 0.00 3.28 -11.20; Ru 0.00 3.28 11.20; Ru -2.70 3.28 -11.20; Ru -2.70 3.28 11.20; Ru -4.05 1.04 11.36; Ru -4.05 1.04 -11.36; Ru -1.35 -1.42 12.54; Ru 1.36 -1.42 12.54; Ru -5.40 3.28 -11.20; Ru -5.40 3.28 11.20; Ru 0.00 -3.69 12.54; Ru 4.06 -1.42 12.54; Ru 2.71 -3.69 12.54; Ru 5.41 -3.69 12.54"}, "run_times": ["relaxations with the learned potential PET-MAD, which propose the guest's sites, 4 runs (96 to 132 atoms): 93 to 295 s each on 16 vCPUs (AMD EPYC).", "r²SCAN relaxation, 12 runs (96 to 133 atoms): 79 to 981 s each on 8 vCPUs (AMD EPYC, Intel Xeon).", "r²SCAN single point, with a search for lower electronic states, in the DFT code, 3 runs (96 to 97 atoms): 659 to 976 s each on 8 vCPUs (AMD EPYC).", "PBEsol stresses of the perfect crystal, for its lattice, in the DFT code (2 atoms): 13 s on 16 vCPUs (AMD EPYC).", "PBEsol single point, with a search for lower electronic states, in the DFT code, 2 runs (96 to 97 atoms): 295 to 452 s each on 8 vCPUs (AMD EPYC).", "RPBE stresses of the perfect crystal, for its lattice, in the DFT code (2 atoms): 13 s on 16 vCPUs (AMD EPYC).", "RPBE single point, with a search for lower electronic states, in the DFT code, 2 runs (96 to 97 atoms): 255 to 383 s each on 8 vCPUs (AMD EPYC).", "r²SCAN single point, with a search for lower electronic states, in the DFT code, 7 runs (132 to 133 atoms): 926 to 1,789 s each on 16 vCPUs (AMD EPYC, Intel Xeon).", "PBEsol single point, with a search for lower electronic states, in the DFT code (133 atoms): 672 s on 16 vCPUs (Intel Xeon).", "PBEsol single point, with a search for lower electronic states, in the DFT code, 2 runs (132 atoms): 21 to 32 s each on one H200.", "RPBE single point, with a search for lower electronic states, in the DFT code (133 atoms): 493 s on 16 vCPUs (AMD EPYC).", "RPBE single point, with a search for lower electronic states, in the DFT code, 2 runs (132 atoms): 25 to 38 s each on one H200.", "r²SCAN relaxation, 4 runs (132 to 133 atoms): 428 to 989 s each on 16 vCPUs (AMD EPYC, AMD EPYC 9755, Intel Xeon).", "r²SCAN single point, with a search for lower electronic states, in the DFT code, in which at least one calculation stopped for want of memory (132 atoms): 4,248 s on 16 vCPUs (AMD EPYC).", "r²SCAN single point, with a search for lower electronic states, in the DFT code (132 atoms): 178 s on one H200.", "r²SCAN single point, with a search for lower electronic states, in the DFT code, 2 runs (133 atoms): 2,266 to 4,228 s each on 32 vCPUs (Intel Xeon).", "PBEsol single point, with a search for lower electronic states, in the DFT code, 2 runs (133 atoms): 559 to 750 s each on 32 vCPUs (AMD EPYC, Intel Xeon).", "RPBE single point, with a search for lower electronic states, in the DFT code, 2 runs (133 atoms): 533 to 1,520 s each on 32 vCPUs (Intel Xeon)."]}